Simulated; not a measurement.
{"material": "amorphous Si₅₂Al₄₀Y₈ oxynitride with 7% N", "family": "silicate, aluminate and oxynitride glasses", "design": {"Al": 40, "Mg": 0, "Sr": 0, "La": 0, "Y": 8, "Sc": 0, "Ta": 0, "Ti": 0, "nitrogen": 7}, "nominal_atomic_percent": {"Si": 19.26, "Al": 14.81, "Y": 2.96, "O": 58.56, "N": 4.41}, "method": "One small cell of this glass, which a learned potential quenched from the melt. r²SCAN in the DFT code relaxed the atoms without spin, in a cell whose volume the potential had set, and HSE06 was run on the result. A gap lies between a cell's highest filled and lowest empty levels at Γ, so tail and defect states count. The formation energy is from the elements' crystals and O₂ and N₂ molecules, with no correction. The quench is many orders of magnitude faster than any real melt's, and the glass has no hydrogen or pores, so a deposited film may be denser or lighter. This composition may crystallise, unmix or lose nitrogen when it is really melted.", "check_against_measurements": "None of these values has been checked against measurements.", "atoms_in_the_cell": {"Al": 12, "N": 4, "O": 47, "Si": 16, "Y": 2}, "shows_crystalline_order": false, "formation_energy_ev_per_atom": -2.844, "r2scan_gap_ev": 3.839, "hse06_gap_ev": 4.814, "relaxation": {"converged": true, "steps": 7, "energy_change_ev": -0.11, "largest_force_left_ev_per_angstrom": 0.053}, "structure_from_the_learned_potential": {"cubic_cell_side_angstrom": 10.228, "positions_angstrom": {"Al": [[5.44, 7.023, 1.105], [8.947, 9.557, 0.114], [8.263, 0.764, 2.146], [6.621, 7.37, 8.672], [8.147, 5.071, 6.539], [0.548, 7.443, 9.148], [2.441, 6.926, 4.192], [5.628, 2.427, 8.406], [3.157, 0.575, 7.621], [1.633, 1.396, 4.908], [3.599, 4.005, 3.566], [8.463, 6.584, 1.185]], "N": [[2.161, 5.046, 4.217], [2.724, 9.048, 7.515], [7.376, 5.154, 2.309], [5.307, 4.578, 4.454]], "O": [[4.504, 9.861, 3.812], [0.486, 5.753, 9.087], [9.932, 4.122, 3.061], [6.458, 8.803, 5.049], [9.886, 0.297, 1.352], [6.995, 6.127, 7.44], [5.759, 7.151, 3.003], [2.032, 9.566, 1.225], [8.985, 4.216, 7.877], [2.891, 3.749, 9.781], [4.538, 5.753, 0.374], [7.137, 8.978, 8.364], [9.762, 5.549, 5.219], [4.406, 8.4, 1.0], [2.895, 6.308, 7.51], [3.247, 0.901, 5.828], [7.205, 1.665, 8.146], [0.254, 8.21, 7.625], [0.693, 2.935, 5.319], [7.466, 6.187, 4.783], [9.502, 7.844, 0.128], [4.144, 7.358, 4.897], [6.978, 7.029, 0.192], [7.517, 9.933, 0.995], [1.77, 1.822, 0.906], [9.18, 0.248, 8.813], [5.311, 3.545, 6.938], [5.472, 3.426, 9.812], [5.709, 1.794, 4.931], [8.158, 0.232, 3.778], [9.043, 4.813, 0.549], [0.823, 0.259, 6.142], [7.597, 3.626, 5.665], [9.209, 6.994, 2.783], [8.203, 0.177, 6.385], [1.488, 8.007, 5.184], [1.869, 1.623, 8.348], [2.496, 7.325, 2.464], [4.572, 1.099, 8.346], [8.973, 8.236, 5.103], [4.061, 3.806, 1.927], [8.219, 2.486, 1.939], [4.885, 7.49, 8.401], [3.32, 2.254, 3.928], [0.295, 3.092, 9.421], [1.236, 0.776, 3.355], [2.316, 7.638, 9.819]], "Si": [[6.439, 5.601, 3.601], [0.607, 4.376, 4.425], [6.033, 3.312, 5.46], [2.835, 8.19, 1.165], [8.604, 4.01, 2.079], [7.953, 9.513, 5.029], [8.981, 6.817, 4.351], [5.175, 8.379, 4.16], [7.735, 0.158, 7.974], [1.283, 8.881, 6.541], [3.252, 7.661, 8.32], [1.838, 2.549, 9.709], [1.206, 0.578, 1.789], [4.291, 1.097, 4.568], [4.285, 4.167, 0.387], [9.771, 4.53, 9.276]], "Y": [[4.743, 5.798, 6.662], [9.905, 1.901, 7.361]]}}, "structure_relaxed_by_dft": {"cubic_cell_side_angstrom": 10.228, "positions_angstrom": {"Al": [[5.426, 7.049, 1.091], [8.938, 9.555, 0.14], [8.251, 0.758, 2.152], [6.624, 7.379, 8.668], [8.146, 5.065, 6.541], [0.548, 7.429, 9.167], [2.432, 6.935, 4.177], [5.644, 2.452, 8.409], [3.195, 0.565, 7.628], [1.634, 1.387, 4.9], [3.594, 3.993, 3.522], [8.445, 6.579, 1.194]], "N": [[2.15, 5.044, 4.182], [2.753, 9.044, 7.509], [7.355, 5.166, 2.284], [5.291, 4.581, 4.427]], "O": [[4.495, 9.856, 3.841], [0.501, 5.735, 9.086], [9.895, 4.095, 3.066], [6.459, 8.788, 5.046], [9.883, 0.323, 1.345], [7.014, 6.137, 7.435], [5.738, 7.156, 2.988], [2.028, 9.575, 1.194], [8.989, 4.205, 7.884], [2.925, 3.739, 9.76], [4.482, 5.782, 0.429], [7.114, 8.997, 8.397], [9.76, 5.55, 5.208], [4.42, 8.442, 0.961], [2.884, 6.316, 7.501], [3.236, 0.918, 5.83], [7.222, 1.678, 8.156], [0.279, 8.19, 7.636], [0.69, 2.935, 5.32], [7.449, 6.189, 4.766], [9.502, 7.843, 0.128], [4.139, 7.354, 4.91], [6.97, 7.024, 0.192], [7.511, 9.907, 1.023], [1.784, 1.851, 0.943], [9.176, 0.24, 8.818], [5.303, 3.559, 6.92], [5.508, 3.512, 9.769], [5.704, 1.807, 4.929], [8.161, 0.217, 3.788], [9.046, 4.805, 0.552], [0.824, 0.251, 6.163], [7.587, 3.644, 5.651], [9.219, 6.996, 2.78], [8.177, 0.153, 6.396], [1.496, 8.005, 5.195], [1.873, 1.593, 8.384], [2.539, 7.344, 2.461], [4.592, 1.128, 8.346], [8.974, 8.224, 5.111], [4.102, 3.755, 1.908], [8.168, 2.479, 1.918], [4.886, 7.446, 8.399], [3.308, 2.253, 3.926], [0.31, 3.085, 9.43], [1.221, 0.755, 3.359], [2.325, 7.64, 9.804]], "Si": [[6.424, 5.607, 3.584], [0.598, 4.372, 4.411], [6.021, 3.334, 5.447], [2.852, 8.207, 1.146], [8.563, 3.996, 2.069], [7.956, 9.5, 5.034], [8.96, 6.809, 4.343], [5.167, 8.375, 4.174], [7.727, 0.158, 7.986], [1.304, 8.864, 6.558], [3.262, 7.657, 8.317], [1.863, 2.55, 9.731], [1.203, 0.584, 1.785], [4.283, 1.105, 4.574], [4.307, 4.18, 0.382], [9.777, 4.519, 9.286]], "Y": [[4.732, 5.804, 6.674], [9.973, 1.87, 7.414]]}}, "run_times": ["a learned potential's quench at 7 K/ps in LAMMPS, 4 melts to a run, 4 runs (400 to 402 atoms): 3,884 to 4,597 s each on 4 vCPUs (AMD EPYC).", "a learned potential's quench of 6 small cells in LAMMPS (81 atoms): 253 s on 4 vCPUs (AMD EPYC).", "r²SCAN relaxation, 6 runs (81 atoms): 35 to 66 s each on 16 vCPUs (AMD EPYC).", "r²SCAN single point, 6 runs (81 atoms): 6 to 10 s each on 16 vCPUs (AMD EPYC).", "HSE06 single point, 6 runs (81 atoms): 12 to 23 s each on 16 vCPUs (AMD EPYC)."]}